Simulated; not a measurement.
{"film": "amorphous In–Ga–Zn oxide (In:Ga:Zn = 4:1:1)", "defect": "one F in place of an O", "series": "F atoms in place of O in amorphous In–Ga–Zn oxide (In:Ga:Zn = 4:1:1), from site to site", "method": "Plane-wave PAW DFT in our DFT code, at the one k-point (¼, ¼, ¼) and at the film's own fixed lattice. r²SCAN found the structures, with the middle of a smooth cutoff at 330 eV in the searches and then at 540 eV. HSE06, DD-PBE0 and HISS are single points at those structures, at 510 eV. DD-PBE0 has 1/ε∞ = 0.257 of exact exchange, by the film's calculated ε∞, and HISS is a double range-separated hybrid. An even number of electrons was relaxed without spin, and then tested for a lower magnetic state in r²SCAN, but not in the hybrids. \"HSE06, relaxed\" is no single point, but has each structure converged again in HSE06. At each charge DFT relaxed starting structures about the site. Where a first round of those gave a form of the wanted sort, with an even number of electrons, a learned potential proposed more. The lowest form of that sort was taken, which needn't be the lowest in the cell. Where hops were searched, it then settled, step by step, into any lower minimum that it reaches with its charge kept, either over less than 0.2 eV or, if that minimum is no hop away, by a way no higher than its lowest hop. The film wasn't annealed about it. At +1 it's the ion F⁻ at the chosen O's site, or within 2.5 Å of it. At −1, r²SCAN searched for a form that traps two further electrons on metals, of which one lies within 4.2 Å of that site or of the ion. Where there is none, or the level (+1/−1) lies over the conduction edge, it's a shallow donor as far as this search shows, and any such trap is at most metastable. Its starts had the ion at or beside its site, so that form and level are for an ion that has had no time to diffuse away. Parting into a neutral vacancy and a distant ion is often lower, and is estimated apart, where both were calculated. That adds the vacancy's formation energy to that of the added ion that is its cell's lowest in r²SCAN, with no interaction or barrier. Charge 0 wasn't searched, since all three traps of one electron that we tested gave it to the band in a larger cell. A hop moves the defect by over 1.5 Å, or changes which anions are bonded to each other. It keeps its charge all the way, and in r²SCAN has a barrier back of at least 0.15 eV. Ways on which the charge leaves for a band weren't aimed at, and don't count. A move of under 2.5 Å counts only if the ion both loses a metal and gains one. Changing places with an O was hardly searched. A hop may only cross the void that it's in, and leaving that can take several times as much, so the lowest doesn't show how mobile it is. Its hops were aimed at places between the film's atoms. Most leave its own site vacant, though an O may move in. Those by way of a second vacancy, which may be far lower, weren't searched. A hop's barrier is r²SCAN's highest saddle over the start, with no zero-point energy or correction for images. Where it has several, those within 0.1 eV of that one were tested too, and some lower ones, as where its prefactor is large. Its rate adds the waiting time over any of them that lengthens the wait by a quarter or more in some method. An untested one may still be the slowest. A rate is along that one way, and counts no time in any minimum but the start. A hop's end may fall further. A single hop may be undone, so these aren't the activation energies of diffusion. Climbing-image nudged elastic bands (NEBs) ran towards the likeliest neighbouring minima. A saddle was sought at each hump, and any that converged was relaxed down both sides, until saddles, or NEBs with no hump, joined the two ends, or a few rounds had run. The lowest hops found are given, with each sort of end in turn. Rates are from harmonic transition-state theory with quantum modes and no thermal expansion, times Skodje and Truhlar's tunnelling factor for a parabolic barrier. A prefactor is one saddle's rate divided by exp(−barrier/kT), so it includes the zero-point energy, which the barrier leaves out. Every method's rate has r²SCAN's prefactor, in which any other mode within 15 cm⁻¹ of zero counts as 15. The modes are the whole cell's, at the lower cutoff. Structures and charges are r²SCAN's. A way that was still unjoined after a few rounds of NEBs was dropped, unless those put it under every joined hop, in which case more were run. In, Ga and Zn count as bonded to O, F or N within 2.65, 2.35 and 2.5 Å, and to Cl within 0.35 more. Two anions are bonded within 2.1 Å, or 2.3 with Cl. A metal's count of O leaves out an added O₂. Its bond to O is broken or made if it passes that length by 0.15 Å on both sides.", "film's_making": "The film is modelled by 7 cubic, periodic and stoichiometric cells of 174 atoms, with no surface and no hydrogen of their own. A learned potential cooled each from a melt, at 10 K/ps from 1,900 to 700 K, at no pressure. 1 more of this film's cells was dropped for beginning to crystallise. r²SCAN relaxed the cells to zero pressure, though a cube keeps a shear stress of about 1 GPa, and aged them: it put a vacancy (neutral, and +2) or a proton at each O, or a hydride beside each metal atom, relaxed, undid that and relaxed again, and kept any form that was over 0.04 eV lower with no O–O or metal–metal bond. A wider search can still find lower ones. A sputtered or ALD film isn't made so, and its structure may differ.", "known_errors": "At 14 sites of seven such defects in two compositions, r²SCAN's search was repeated with about twice the starts and paths. Two, of F and Cl in an O's place, found lower starts and hadn't ended. Of the others' 14 lowest barriers, eight stayed within 0.05 eV, and six fell, by 3 to 23%, so a lower hop is often missed. Converged again in cells four times as large, in r²SCAN at the lower cutoff, 13 barriers moved by 0.06 eV (root mean square; 4% of their mean), and one of them by about 20%. Another, which moves 26 atoms, didn't converge there. At the same structures, 94 r²SCAN barriers, none of them O₂'s, differed in VASP by 0.05 eV (root mean square; 4% of their mean), and the oxide ion's by 9%. Against the RPA at the same structures, 131 barriers of F, Cl, N₂ and the oxide ion differed by 8% in r²SCAN, 4% in HSE06, 5% in DD-PBE0 and 14% in HISS (root mean squares, over their mean of 1.3 eV). These defects' prefactors weren't tested, and nor was the harmonic approximation.", "lab_check": "We know of no measured barrier or rate that is surely this defect's, so these values are unchecked.", "cell": {"atoms": "In48 Ga12 Zn12 O102", "side_Å": 13.18, "film's_density_g/cm³": 6.37}, "site": "cell 3, site 84 (In3Ga), an O that was chosen at random, apart from its cell's others", "charges": [{"charge": "+1", "start": {"it_is": "a fluoride ion", "its_anions": [{"atom": "F", "its_metals_(and_how_many_O_each_has)": "Ga at 2.15 Å (4 O), In at 2.18 Å (5 O), In at 2.35 Å (4 O), In at 2.58 Å (5 O)", "Bader_charge_e": -0.82}]}, "search": "18 relaxations at neighbouring places, 7 NEBs and 8 saddles, some of which may be the same", "hops": [{"hop": "F moves to another place", "its_move_Å": 3.12, "its_metals": {"kept": "In", "lost": "In2Ga", "gained": "InZn"}, "from_its_site_at_the_start_and_the_end_Å": [0.0, 3.1], "an_O_ends_within_1_Å_of_where_it_was": false, "saddles_on_the_way": 2, "film's_change": {"furthest_move": "F by 3.12 Å", "move_over_0.5_Å": "1 F, 4 O, 1 In and 1 Zn", "bonds_broken": "2 In–O and 2 Zn–O", "bonds_made": "2 In–O and 1 Zn–O"}, "saddle": {"its_unstable_mode_moves_most": "F", "its_anions": [{"atom": "F", "its_metals_(and_how_many_O_each_has)": "In at 2.07 Å (4 O)", "Bader_charge_e": -0.8}], "atoms_within_3.5_Å_of_the_moving_F_xyz": "F 0.00 0.00 0.00; In -1.92 -0.69 -0.34; O 1.93 -0.79 1.49; O -1.74 1.09 -1.67; Zn 0.56 1.89 1.76; In 2.41 -1.05 -0.52; O -1.05 -2.30 0.98; In 0.23 -1.07 2.58; O 1.88 0.22 -2.09; In -0.03 0.67 -2.79; O -1.20 2.34 1.31; O 0.68 2.62 -1.55; In 2.65 1.88 -0.94; O 2.28 2.34 1.13; O -3.36 0.23 0.80; In -1.22 3.22 -0.58", "imaginary_wavenumber_cm⁻¹": 107}, "end": {"it_is": "a fluoride ion", "its_anions": [{"atom": "F", "its_metals_(and_how_many_O_each_has)": "In at 2.13 Å (4 O), Zn at 2.20 Å (3 O), In at 2.23 Å (5 O)", "Bader_charge_e": -0.8}]}, "end_over_the_start_eV": {"r²SCAN": 1.03, "HSE06": 1.0, "DD-PBE0": 1.0, "HISS": 0.93, "HSE06, relaxed": 0.89}, "barrier_eV": {"r²SCAN": 1.26, "HSE06": 1.23, "DD-PBE0": 1.23, "HISS": 1.21, "HSE06, relaxed": 1.22}, "barrier's_range_across_methods": {"eV": 0.05, "percent_of_their_mean": 4}, "zero-point_change_eV": -0.01, "rates": {"100 °C": {"prefactor_THz": 53.0, "log10_of_the_rate_per_second": {"r²SCAN": -3.3, "HSE06": -2.9, "DD-PBE0": -2.9, "HISS": -2.6, "HSE06, relaxed": -2.8}, "range_in_decades": 0.6}, "250 °C": {"prefactor_THz": 59.0, "log10_of_the_rate_per_second": {"r²SCAN": 1.6, "HSE06": 1.9, "DD-PBE0": 1.9, "HISS": 2.1, "HSE06, relaxed": 2.0}, "range_in_decades": 0.4}, "400 °C": {"prefactor_THz": 62.0, "log10_of_the_rate_per_second": {"r²SCAN": 4.4, "HSE06": 4.6, "DD-PBE0": 4.6, "HISS": 4.7, "HSE06, relaxed": 4.7}, "range_in_decades": 0.3}}}], "barriers_of_the_other_hops_that_were_found,_in_r²SCAN_at_the_lower_cutoff_eV": [1.51, 1.98, 2.44, 3.03]}], "note_on_the_runs": "A run of rough relaxations has up to four, with the time of all and the steps of the longest.", "run_times": ["rough r²SCAN relaxations of a search, in our DFT code, 5 runs (174 atoms): 424 to 1,465 s each on 4 vCPUs (AMD EPYC, Intel Xeon).", "rough r²SCAN bands, with their saddles and descents, in our DFT code, 7 runs (174 atoms): 1,187 to 4,476 s each on 4 vCPUs (AMD EPYC, Intel Xeon).", "r²SCAN saddle search and single point, in our DFT code (174 atoms): 320 s on 8 vCPUs (AMD EPYC).", "single points in HSE06, DD-PBE0, HISS, with the search for lower states, in our DFT code, 2 runs (174 atoms): 913 to 1,030 s each on 16 vCPUs (AMD EPYC).", "HSE06 saddle search and single point, in our DFT code (174 atoms): 918 s on 16 vCPUs (AMD EPYC).", "r²SCAN relaxation and single point, in our DFT code (174 atoms): 302 s on 8 vCPUs (AMD EPYC).", "HSE06 relaxation and single point, in our DFT code (174 atoms): 889 s on 16 vCPUs (Intel Xeon).", "the whole cell's rough r²SCAN force constants, by finite differences, in our DFT code, 2 runs (174 atoms): 15,107 to 32,273 s each on 4 vCPUs (AMD EPYC, Intel Xeon)."]}